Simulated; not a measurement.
{"property": "segregation of a dopant, solute or vacancy to a planar fault", "host": "Ta", "host_structure": "bcc", "fault": "coherent twin boundary on (1 1 2)", "guest": "interstitial H", "series": ["Interstitials at the coherent twin boundary on (1 1 2) in bcc Ta"], "definition": "A segregation energy is that of the cell with the guest at a site, less that with it at the reference, 7.1 Å from the fault's middle. A negative one means that the fault binds the guest. The crystal is mirrored across the boundary. As the clean fault relaxed, its two sides moved 0.5 Å sideways from the ideal structure's.", "method": "r²SCAN, with plane waves and PAW, in a fixed periodic cell of 156 sites, in which the faults lie 18 Å apart and the guest 9.3 Å from its images. The learned potential PET-MAD, which knows no charge, relaxed 18 starts, in the empty spheres near the fault and far from it. r²SCAN relaxed every atom from 5 starts, among them the potential's lowest forms, keeping each start's symmetry, with each grain's centre held sideways. The plane waves faded out smoothly about a cutoff of 510 eV, with Gaussian smearing of 0.2 eV, and energies are taken to zero width. It was relaxed on 4×4×1 k-points, and its energy is on 7×6×2 (generalised). The DFT code's search for lower electronic states ran on each final structure, on the coarser mesh, and included magnetic ones. PBEsol and RPBE repeated the main sites as single points on r²SCAN's structures, at 480 and 480 eV. The structures were scaled by 0.993 for PBEsol and 1.010 for RPBE, which brings the pure host to that functional's own volume. There is no spin–orbit coupling, and no vibration or temperature. Neighbours are listed out to 3.49 Å, or to 1.22 times the nearest one's distance if that is more.", "known_errors": "These segregation energies haven't been checked against measurements. Wider or longer cells, or denser k-meshes, moved the energies of ten substitutional solutes in nonmagnetic elemental metals by 0.005 eV (5%) on average, and at most by 0.02. Larger cells weren't tried in compounds. A search with three times the starts and no symmetry changed one of 13 cases drawn at random, none of them an interstitial, by over 0.01 eV. That was Ni in TiN, by 0.06, which can leave its site in several directions. A metal's expansion is an estimate, corrected by the finer mesh's stress and a guessed stiffness, and can differ by 0.05 Å from its relaxed structure's.", "segregation_energy_on_the_lowest_site_found_in_the_fault's_own_layers_eV": {"r2SCAN": 0.027, "PBEsol": 0.024, "RPBE": 0.017}, "agreement": "The methods agree on the sign. They span 0.01, or 44% of their mean size.", "lowest_site_near_the_fault": {"height_ang": -4.75, "segregation_energy_eV": {"r2SCAN": 0.023, "PBEsol": 0.027, "RPBE": 0.022}}, "sites": [{"height_ang": 0.74, "segregation_energy_eV": {"r2SCAN": 0.027, "PBEsol": 0.024, "RPBE": 0.017}, "r2SCAN": {"neighbours_ang": "1 Ta at 1.894, 1 Ta at 1.916, 1 Ta at 1.926, 1 Ta at 1.942, 1 Ta at 2.940, 1 Ta at 2.950, 1 Ta at 3.185, 1 Ta at 3.386, 1 Ta at 3.424", "bader_charge_e": -0.74, "segregation_on_the_coarser_mesh_eV": 0.03}}, {"height_ang": -2.02, "segregation_energy_eV": {"r2SCAN": 0.039}, "r2SCAN": {"neighbours_ang": "1 Ta at 1.908, 1 Ta at 1.916, 2 Ta at 1.926, 1 Ta at 2.910, 1 Ta at 3.001, 1 Ta at 3.045, 1 Ta at 3.088", "bader_charge_e": -0.72, "segregation_on_the_coarser_mesh_eV": 0.043}}, {"height_ang": -3.08, "segregation_energy_eV": {"r2SCAN": 0.056}, "r2SCAN": {"neighbours_ang": "3 Ta at 1.905, 1 Ta at 1.909, 1 Ta at 2.981, 2 Ta at 2.995, 1 Ta at 3.050", "bader_charge_e": -0.73, "segregation_on_the_coarser_mesh_eV": 0.061}}, {"height_ang": -4.75, "segregation_energy_eV": {"r2SCAN": 0.023, "PBEsol": 0.027, "RPBE": 0.022}, "r2SCAN": {"neighbours_ang": "4 Ta at 1.912, 1 Ta at 2.986, 2 Ta at 3.000, 1 Ta at 3.022", "bader_charge_e": -0.73, "segregation_on_the_coarser_mesh_eV": 0.027}}, {"height_ang": -7.1, "role": "the reference", "stands_at_eV": 0.0, "r2SCAN": {"neighbours_ang": "4 Ta at 1.914, 1 Ta at 2.996, 2 Ta at 3.003, 1 Ta at 3.009", "bader_charge_e": -0.73}}], "relaxation_volume_at_the_reference_from_the_cell's_pressure_r2SCAN_ang3": 2.7, "clean_fault_r2SCAN": {"energy_mJ_per_m2": 255, "expansion_along_the_normal_ang": 0.04, "volume_for_each_site_ang3": 18.09}, "perfect_crystal_r2SCAN": {"space_group": "Im-3m (229)", "unstrained_cell_to_which_the_indices_refer": {"a_ang": 3.305, "b_ang": 3.305, "c_ang": 3.305, "alpha": 90.0, "beta": 90.0, "gamma": 90.0}, "bulk_modulus_at_fixed_shape_and_sites_GPa": 200}, "structures_r2SCAN": {"about": "The atoms are those nearest the guest, in Å from it, with z along the fault's normal.", "cell_ang": [[0.0, -9.348, 0.0], [8.587, 4.674, 0.0], [0.0, 0.0, 35.15]], "at_a_height_of_0.74_ang": ["H 0.000 0.000 0.000", "Ta -1.456 1.210 -0.066", "Ta 0.017 -1.214 -1.481", "Ta -0.561 -1.217 1.383", "Ta 1.526 1.199 -0.064", "Ta 2.328 -1.191 1.344", "Ta 0.421 1.164 2.677", "Ta 0.887 1.160 -2.830", "Ta -2.839 -1.177 -1.422", "Ta 2.885 -1.176 -1.421", "Ta -1.978 1.159 -2.832", "Ta 0.027 3.491 -1.417", "Ta -1.392 -3.514 -0.068", "Ta -0.546 3.492 1.342", "Ta -2.450 1.159 2.652", "Ta 1.456 -3.521 -0.070", "Ta -3.404 -1.175 1.341", "Ta 3.271 1.154 2.650", "Ta 1.375 -1.184 4.005", "Ta 2.326 3.503 1.343", "Ta 0.404 -3.530 2.655", "Ta -1.024 -1.190 -4.149", "Ta -4.285 1.166 -0.064", "Ta -1.488 -1.188 4.020", "Ta 0.892 -3.539 -2.833", "Ta 1.839 -1.185 -4.129", "Ta 2.899 3.499 -1.417", "Ta 3.749 1.160 -2.820", "Ta -1.970 -3.514 -2.827", "Ta -2.453 -3.518 2.653"], "at_the_reference": ["H 0.000 0.000 0.000", "Ta 0.486 0.609 -1.746", "Ta -0.489 -1.818 -0.343", "Ta -1.482 0.608 1.048", "Ta 1.482 0.598 1.055", "Ta -0.484 2.937 -0.339", "Ta 2.402 -1.767 -0.333", "Ta -2.406 0.592 -1.701", "Ta 0.478 -1.767 2.388", "Ta 1.425 -1.748 -3.040", "Ta 3.336 0.582 -1.690", "Ta -3.339 -1.753 -0.339", "Ta 2.389 2.921 -0.330", "Ta 0.476 2.922 2.371", "Ta -1.443 -1.752 -3.038", "Ta -2.391 -1.749 2.372", "Ta -0.498 0.583 3.729", "Ta 3.331 -1.751 2.374", "Ta 0.472 -4.099 -1.690", "Ta -1.442 2.925 -3.043", "Ta -1.432 -4.100 1.019", "Ta 2.375 0.586 3.734", "Ta 1.428 2.931 -3.051", "Ta -2.400 2.927 2.377", "Ta -0.485 0.592 -4.404", "Ta 2.377 0.589 -4.392", "Ta -2.390 -4.091 -1.685", "Ta 3.337 2.920 2.372", "Ta -3.361 0.587 3.724"]}, "run_times": ["r²SCAN relaxation of the perfect crystal, in the DFT code (1 atoms): 18 s on 8 vCPUs (AMD EPYC).", "a search of a boundary's structures on the learned potential PET-MAD (26 atoms): 58 s on 16 vCPUs (AMD EPYC).", "r²SCAN relaxation of a fault, with single points of it and of the perfect crystal, in the DFT code, in which at least one calculation stopped for want of memory (26 atoms): 2,275 s on 16 vCPUs (AMD EPYC).", "a search of a guest's sites and forms on the learned potential PET-MAD (156 atoms): 36 s on 16 vCPUs (Intel Xeon).", "r²SCAN runs of the wide cell without a guest, in the DFT code, 2 runs (156 atoms): 314 to 1,662 s each on 16 vCPUs (AMD EPYC).", "r²SCAN relaxation and single point of a guest at one site, in the DFT code, 5 runs (157 atoms): 150 to 180 s each on one H100.", "PBEsol search for the perfect crystal's volume, in the DFT code (1 atoms): 7 s on 8 vCPUs (AMD EPYC).", "PBEsol single points on r²SCAN's structures, in the DFT code, 3 runs (157 atoms): 67 to 70 s each on one H100.", "RPBE search for the perfect crystal's volume, in the DFT code (1 atoms): 6 s on 8 vCPUs (AMD EPYC).", "RPBE single points on r²SCAN's structures, in the DFT code, 3 runs (157 atoms): 69 to 83 s each on one H100."]}